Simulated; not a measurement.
{"title": "Ordered monolayers of R–PO(OH)₂ (R = octadecyl) on bare WC(0001), ending in W", "method": "Plane-wave PAW DFT in VASP 6.6.1, at 0 K with no vibrations. rev-vdW-DF2 relaxed the structures, and r²SCAN+rVV10, optB88-vdW and BEEF-vdW are single points on those. The three vdW-DFs use VASP's recommended PAW datasets at 500 eV, and r²SCAN+rVV10 harder ones at 600 eV. The single points have real-space projectors, a dipole correction and on a metal a finer mesh of k-points than the relaxations. Smearing is Gaussian, of 0.15 eV on a metal and otherwise 0.03, and energies are extrapolated to none. At each density, rigid molecules with extended chains were packed from random starts, the learned potential PET-MAD-S with D3 relaxed and varied the best of those, and DFT relaxed the lowest few. The free molecule is the lowest of up to four conformers, with its chain extended. A second search on the potential began from the lowest arrangements of the heads and their protons that it had found with ethyl tails. Where a layer seemed to lie too high it had a further start, which was built from a like layer with another tail or on a like face, or came from a longer search on the potential.", "known_errors": "This kind of calculation missed our marks against measured monolayers, each of which was compared at its measured density, or else at the one with the lowest energy per molecule. For 33 layers the change of work function was off by 0.5 to 0.6 eV (69 to 87%, by the functional), mostly too negative, which is about as poor as guessing one value. Only 8 of those were measured from a clean face, and there rev-vdW-DF2 was off by 0.4 eV (56%). The tilts of 22 were off by 23° (109%), mostly too large. The thicknesses of 13 were off by 18%, and the densities of 18 by 19%, both mostly too small. The energies are unchecked. A second, harder search of 55 random layers found a packing over 0.1 eV lower for 3 of them, by up to 0.3 eV (16%). It moved their changes of work function, which depend strongly on the packing, by about 0.14 eV (12%) on average, and by up to 1.6 eV. Finer k-points moved 16 layers' energies by at most 0.02 eV (0.3% on average). The layer is a perfect crystal with at most three molecules in its cell, on a flat face. So small a cell can space the heads unevenly, which overstates a layer's crowding. A real layer has disordered chains, domains and pinholes, and may rebuild the face, as thiolates do on Cu, Ag and Au by binding adatoms. The search started from the stated form of the head, with acidic protons free to move, so another form may be lower. No barrier to forming the layer, or to its falling apart, was calculated. The energies leave out the entropy that a gas loses on binding, and any solvent, so they don't by themselves say which density forms. ", "face": {"name": "bare WC(0001), ending in W", "made": "The slab was cut from the bulk crystal, with 7 atomic layers, and W outermost on both sides. The lowest 3 are held at the bulk's places. It keeps the lattice constants of r²SCAN+rVV10, and was relaxed again in each layer's own cell."}, "molecule": {"formula": "C₁₈H₃₉O₃P", "smiles": "OP(=O)(O)CCCCCCCCCCCCCCCCCC", "R": "octadecyl"}, "equation": "R–PO(OH)₂ → RPO₃H* + ½ H₂", "notation": "* marks what is on the face, and a negative energy is downhill from the clean face and the gas. A tilt is from the face's normal, and the thickness runs from the clean face's highest atom to each molecule's highest, both other than H, and is averaged over the cell's molecules. The change of work function is that of the vacuum level over the face, against that under the slab.", "layers": [{"molecules_per_nm²": 4.55, "area_per_molecule_Å²": 22.0, "molecules_in_the_cell": 1, "k_points": "9×9", "energy_of_the_equation_per_molecule_eV": {"rev-vdW-DF2": -4.38, "r²SCAN+rVV10": -4.49, "optB88-vdW": -5.12, "BEEF-vdW": -3.47}, "energy_per_area_in_rev-vdW-DF2_eV_per_nm²": -20.0, "change_of_work_function_eV": {"rev-vdW-DF2": -2.9, "r²SCAN+rVV10": -3.05, "optB88-vdW": -2.86, "BEEF-vdW": -2.79}, "work_function_of_the_clean_slab_eV": {"rev-vdW-DF2": 5.14, "r²SCAN+rVV10": 5.15, "optB88-vdW": 5.07, "BEEF-vdW": 5.09}, "tilt_of_each_tail_degrees": [38], "thickness_Å": 21.3, "gauche_bonds_within_the_cell's_tails": 0, "each_molecule's_bonds_to_the_face_Å": ["O–W 2.18, O–W 2.22, O–W 2.36"], "packings_relaxed_with_the_potential": 234, "DFT's_other_packings_above_it_eV_per_molecule": [0.03, 0.03]}, {"molecules_per_nm²": 3.9, "area_per_molecule_Å²": 25.6, "molecules_in_the_cell": 2, "k_points": "4×8", "energy_of_the_equation_per_molecule_eV": {"rev-vdW-DF2": -4.14, "r²SCAN+rVV10": -4.24, "optB88-vdW": -4.85, "BEEF-vdW": -3.25}, "energy_per_area_in_rev-vdW-DF2_eV_per_nm²": -16.2, "change_of_work_function_eV": {"rev-vdW-DF2": -2.79, "r²SCAN+rVV10": -2.93, "optB88-vdW": -2.77, "BEEF-vdW": -2.67}, "work_function_of_the_clean_slab_eV": {"rev-vdW-DF2": 5.18, "r²SCAN+rVV10": 5.15, "optB88-vdW": 5.1, "BEEF-vdW": 5.11}, "tilt_of_each_tail_degrees": [48, 48], "thickness_Å": 19.0, "gauche_bonds_within_the_cell's_tails": 0, "each_molecule's_bonds_to_the_face_Å": ["O–W 2.20, O–W 2.25, O–W 2.41", "O–W 2.16, O–W 2.21, O–W 2.32"], "packings_relaxed_with_the_potential": 236, "DFT's_other_packings_above_it_eV_per_molecule": [0.02, 0.03, 0.1]}, {"molecules_per_nm²": 3.42, "area_per_molecule_Å²": 29.3, "molecules_in_the_cell": 1, "k_points": "7×8", "energy_of_the_equation_per_molecule_eV": {"rev-vdW-DF2": -4.04, "r²SCAN+rVV10": -4.06, "optB88-vdW": -4.73, "BEEF-vdW": -3.35}, "energy_per_area_in_rev-vdW-DF2_eV_per_nm²": -13.8, "change_of_work_function_eV": {"rev-vdW-DF2": -2.5, "r²SCAN+rVV10": -2.69, "optB88-vdW": -2.48, "BEEF-vdW": -2.41}, "work_function_of_the_clean_slab_eV": {"rev-vdW-DF2": 5.14, "r²SCAN+rVV10": 5.15, "optB88-vdW": 5.07, "BEEF-vdW": 5.09}, "tilt_of_each_tail_degrees": [52], "thickness_Å": 17.3, "gauche_bonds_within_the_cell's_tails": 0, "each_molecule's_bonds_to_the_face_Å": ["O–W 2.18, O–W 2.21, O–W 2.45"], "packings_relaxed_with_the_potential": 236, "DFT's_other_packings_above_it_eV_per_molecule": [0.0, 0.09]}], "between_the_densities": {"molecules_per_nm²_with_the_lowest_energy_per_molecule": {"rev-vdW-DF2": 4.55, "r²SCAN+rVV10": 4.55, "optB88-vdW": 4.55, "BEEF-vdW": 4.55}, "one_density_is_within_0.05_eV_of_the_lowest_in_every_method": true, "energy_of_each_added_molecule_eV": {"from 3.42 to 3.90 per nm²": {"rev-vdW-DF2": -4.8, "r²SCAN+rVV10": -5.4, "optB88-vdW": -5.7, "BEEF-vdW": -2.5}, "from 3.90 to 4.55 per nm²": {"rev-vdW-DF2": -5.8, "r²SCAN+rVV10": -6.0, "optB88-vdW": -6.7, "BEEF-vdW": -4.8}}, "note": "An added molecule's energy is a small difference between two layers, which magnifies their errors several times."}, "structure_of_one_layer": {"molecules_per_nm²": 4.55, "cell_Å": [[-2.518, -4.361, 0.0], [2.518, -4.361, 0.0], [0.0, 0.0, 54.0]], "atoms_Å": ["W 0.00 -5.81 1.00 held", "C -0.84 -1.45 2.42 held", "W 0.00 -5.81 3.83 held", "C -0.84 -1.45 5.26", "W 0.00 -5.82 6.68", "C -0.84 -1.45 8.12", "W -0.01 -5.81 9.52", "W 0.00 -2.91 1.00 held", "C 1.68 -2.91 2.42 held", "W 0.00 -2.91 3.83 held", "C 1.68 -2.91 5.26", "W 0.00 -2.91 6.68", "C 1.68 -2.91 8.13", "W -0.00 -2.91 9.49", "W 0.00 0.00 1.00 held", "C -0.84 -4.36 2.42 held", "W 0.00 0.00 3.83 held", "C -0.84 -4.36 5.26", "W -0.00 -0.00 6.68", "C -0.84 -4.36 8.12", "W 0.01 0.01 9.51", "O 2.35 -1.38 11.70", "P 1.62 -0.14 12.19", "O 0.19 0.12 11.73", "O 2.55 1.19 11.84", "C 1.60 -0.24 13.99", "C 2.98 -0.51 14.62", "C 2.85 -1.07 16.04", "C 4.20 -1.40 16.69", "C 4.06 -2.05 18.06", "C 5.40 -2.40 18.72", "C 5.25 -3.09 20.07", "C 6.59 -3.44 20.72", "C 6.44 -4.15 22.06", "C 7.78 -4.50 22.72", "C 7.64 -5.23 24.05", "C 8.97 -5.57 24.71", "C 8.82 -6.30 26.04", "C 10.16 -6.65 26.70", "C 9.99 -7.38 28.04", "C 11.31 -7.71 28.72", "C 11.14 -8.42 30.07", "C 12.47 -8.75 30.74", "H 3.53 0.99 11.94", "H 1.13 0.68 14.40", "H 0.92 -1.08 14.21", "H 3.52 -1.23 13.98", "H 3.58 0.42 14.63", "H 2.29 -0.36 16.68", "H 2.24 -1.99 16.00", "H 4.77 -2.08 16.03", "H 4.80 -0.48 16.78", "H 3.48 -1.39 18.73", "H 3.45 -2.98 17.97", "H 5.98 -3.04 18.03", "H 5.99 -1.47 18.84", "H 4.66 -4.02 19.94", "H 4.66 -2.45 20.75", "H 7.18 -2.51 20.86", "H 7.18 -4.07 20.03", "H 5.86 -5.08 21.92", "H 5.85 -3.53 22.75", "H 8.38 -5.12 22.02", "H 8.37 -3.57 22.87", "H 7.03 -4.61 24.74", "H 7.06 -6.16 23.90", "H 9.55 -4.64 24.86", "H 9.58 -6.19 24.01", "H 8.25 -7.24 25.88", "H 8.21 -5.69 26.73", "H 10.76 -7.26 26.01", "H 10.74 -5.72 26.86", "H 9.37 -6.76 28.71", "H 9.42 -8.31 27.87", "H 11.89 -6.78 28.87", "H 11.93 -8.34 28.05", "H 10.53 -7.78 30.74", "H 10.56 -9.35 29.92", "H 13.09 -9.39 30.10", "H 13.04 -7.83 30.95", "H 12.32 -9.27 31.70"]}, "run_times": ["rev-vdW-DF2 relaxation of a molecule in VASP, with the learned potential PET-MAD-S choosing the steps, 3 runs (61 atoms): 573 to 789 s each on 32 vCPUs (AMD EPYC).", "single points of a molecule in VASP, in rev-vdW-DF2, optB88-vdW, BEEF-vdW (61 atoms): 480 s on 32 vCPUs (AMD EPYC).", "single points of a molecule in VASP, in r²SCAN+rVV10 (61 atoms): 666 s on 32 vCPUs (Intel Xeon).", "rev-vdW-DF2 relaxation of a molecule in VASP, with the learned potential PET-MAD-S choosing the steps (2 atoms): 160 s on 8 vCPUs (AMD EPYC).", "single points of a molecule in VASP, in rev-vdW-DF2, optB88-vdW, BEEF-vdW (2 atoms): 206 s on 8 vCPUs (AMD EPYC).", "single points of a molecule in VASP, in r²SCAN+rVV10 (2 atoms): 183 s on 8 vCPUs (AMD EPYC).", "search over packings with the learned potential PET-MAD-S and D3, 12 runs (33 to 88 atoms): 94 to 605 s each on 16 vCPUs (AMD EPYC, Intel Xeon).", "rev-vdW-DF2 relaxation in VASP, with the learned potential PET-MAD-S choosing the steps, 12 runs (81 to 169 atoms): 1,225 to 8,978 s each on 32 vCPUs (AMD EPYC, Intel Xeon).", "rev-vdW-DF2 relaxation in VASP, with the learned potential PET-MAD-S choosing the steps, 7 runs (21 to 49 atoms): 785 to 2,321 s each on 16 vCPUs (AMD EPYC, Intel Xeon).", "single points in VASP, in rev-vdW-DF2, optB88-vdW, BEEF-vdW, 3 runs (81 to 169 atoms): 2,431 to 5,886 s each on 32 vCPUs (AMD EPYC, Intel Xeon).", "single points in VASP, in r²SCAN+rVV10, 6 runs (21 to 169 atoms): 2,407 to 6,643 s each on 32 vCPUs (AMD EPYC, Intel Xeon).", "single points in VASP, in rev-vdW-DF2, with spin, 3 runs (81 to 169 atoms): 1,159 to 2,013 s each on 32 vCPUs (AMD EPYC, Intel Xeon).", "single points in VASP, in rev-vdW-DF2, optB88-vdW, BEEF-vdW, 3 runs (21 to 49 atoms): 1,746 to 5,360 s each on 16 vCPUs (AMD EPYC).", "search over packings with the learned potential PET-MAD-S and D3, 6 runs (73 to 169 atoms): 376 to 988 s each on 32 vCPUs (AMD EPYC, Intel Xeon)."]}